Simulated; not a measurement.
{"formula": "La2Mg17Ru4", "space_group": "I-42m", "property": "Bader charges", "method": {"name": "r²SCAN, with Bader's analysis of the density", "program": "our DFT code", "known_error": "In our tests on over 100 crystals, our DFT code's and VASP's mean charges of an element differed by 0.01 e in the median, and by about 0.3 e at most, in perchlorates, where our DFT code's match a calculation with all the electrons."}, "notes": ["Sites are numbered by element in the order of the structure's list, and are given only where an element's atoms differ by 0.05 e or more.", "A Bader charge is not an oxidation state: in a salt it's usually smaller, and in an alloy it also counts how the atoms share the space.", "Our own script averages the atoms' charges, and gives any maximum of the density on a bond between two like atoms of a non-metal or metalloid to those atoms.", "Electrons between the atoms, as in an electride, count as an atom's unless the density has a maximum there."], "values": {"mean_charges_e": {"La": 0.84, "Mg": 1.15, "Ru": -5.32}, "charges_of_unlike_sites_e": {"Mg1": -0.1, "Mg2": 1.16, "Mg3": 1.25, "Mg4": 1.26}, "mean_basin_volumes_Å3": {"La": 24.2, "Mg": 11.2, "Ru": 63.2}}, "structure": {"cell": {"a": 9.896, "c": 10.054}, "sites": [["La", "4e", 0, 0, 0.3472], ["Mg", "2a", 0, 0, 0], ["Mg", "8g", 0.3221, 0, 0.5], ["Mg", "8i", 0.2172, 0.2172, 0.0687], ["Mg", "16j", 0.0507, 0.2984, 0.8106], ["Ru", "8i", 0.1752, 0.1752, 0.3337]], "relaxed_in": "r²SCAN", "starting_structure": "a guess, made by putting other elements into another crystal's structure, and relaxing or resizing it with learned potentials"}, "ground_state": {"method": "r²SCAN", "program": "our DFT code", "energy_above_hull_meV_per_atom": 10, "magnetic_order": "none"}, "run_times": {"this_property": ["Our DFT code, r²SCAN single point with Bader charges (23 atoms, 192 k-points): 37 s on 16 vCPUs (Intel Xeon)."]}}